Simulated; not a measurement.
{"series": "Paramagnetic pairs with F on a site of O in β-Ga₂O₃, at the charge 0", "what_changes": "its partner (a small v is a vacancy)", "about": "These values are gathered from the members' own records, and the series may have further members that aren't given here. A pair of members is compared in the methods that have both. The methods disagree on it if two put it in opposite orders, each by more than any stated margin, and it's otherwise too close to tell if one is within that margin. Signs are counted likewise. A percentage is null where the mean size is within the margin. Agreement between methods doesn't show that they're right.", "quantities": [{"quantity": "the principal hyperfine coupling of ⁶⁹Ga, for the shell and along the axis where it's largest in HSE06, in MHz", "methods_and_checks": ["These are calculated by DFT in VASP, in HSE06, a dielectric-dependent PBE0, r²SCAN and PBEsol, all at HSE06's static structure, with no spin–orbit coupling. Even in the hybrids, a small isotropic part can be off by tens of per cent or more for that reason, as each record's tests on radicals show. Each cell has one k-point. For the same spin density a coupling goes as 1/S. Against measured couplings, HSE06's median error in size was 7% for nuclei other than transition-metal guests' own, which passed our check, and 39% for those, which missed it: d³ and d⁵ ions were too small, and the d⁷ and d⁸ ions of Co, Ni and Cu too large."], "members": [{"member": "C_O, S = 1/2", "note": "on site 1 of O's 3 kinds (3 Ga at a mean 1.91 Å in the crystal) and site 3 of O's 3 kinds (3 Ga at a mean 1.87 Å in the crystal); never the lowest charge", "HSE06": -258.0, "DD-PBE0": -260.0, "r²SCAN": -272.0, "PBEsol": -236.0}, {"member": "Fe_Ga, S = 2", "note": "on site 1 of O's 3 kinds (3 Ga at a mean 1.91 Å in the crystal) and site 2 of Ga's 2 kinds (6 O at a mean 2.00 Å in the crystal). In PBEsol this coupling differs between the one k-point and a mesh by 14% of the larger.", "HSE06": 11.4, "DD-PBE0": 11.1, "r²SCAN": 14.7, "PBEsol": 14.0}, {"member": "Li_Ga, S = 1/2", "note": "on site 1 of Ga's 2 kinds (4 O at a mean 1.84 Å in the crystal) and site 1 of O's 3 kinds (3 Ga at a mean 1.91 Å in the crystal)", "HSE06": -83.8, "DD-PBE0": -83.5, "r²SCAN": -85.1, "PBEsol": -72.6}, {"member": "v_Ga, S = 1", "note": "on site 1 of Ga's 2 kinds (4 O at a mean 1.84 Å in the crystal) and site 1 of O's 3 kinds (3 Ga at a mean 1.91 Å in the crystal)", "HSE06": -46.8, "DD-PBE0": -47.9, "r²SCAN": -40.5, "PBEsol": -35.4}], "agreement": {"margin": 1.0, "all methods": {"on_each_member's_sign": {"agree": 4, "disagree": 0}, "on_each_pair's_order": {"agree": 6, "disagree": 0}}, "DD-PBE0 against HSE06": {"on_each_member's_sign": {"agree": 4, "disagree": 0}, "on_each_pair's_order": {"agree": 6, "disagree": 0}, "mean_difference": -0.775, "mean_absolute_difference_as_percent_of_the_mean_size": 0.9, "mean_absolute_difference_in_changes_between_members_as_percent_of_their_mean_size": 0.9}, "r²SCAN against HSE06": {"on_each_member's_sign": {"agree": 4, "disagree": 0}, "on_each_pair's_order": {"agree": 6, "disagree": 0}, "mean_difference": -1.43, "mean_absolute_difference_as_percent_of_the_mean_size": 6.2, "mean_absolute_difference_in_changes_between_members_as_percent_of_their_mean_size": 7.7}, "PBEsol against HSE06": {"on_each_member's_sign": {"agree": 4, "disagree": 0}, "on_each_pair's_order": {"agree": 6, "disagree": 0}, "mean_difference": 11.8, "mean_absolute_difference_as_percent_of_the_mean_size": 11.8, "mean_absolute_difference_in_changes_between_members_as_percent_of_their_mean_size": 6.9}}}, {"quantity": "the principal hyperfine coupling of ¹⁷O, for the shell and along the axis where it's largest in HSE06, in MHz", "methods_and_checks": ["These are calculated by DFT in VASP, in HSE06, a dielectric-dependent PBE0, r²SCAN and PBEsol, all at HSE06's static structure, with no spin–orbit coupling. Even in the hybrids, a small isotropic part can be off by tens of per cent or more for that reason, as each record's tests on radicals show. Each cell has one k-point. For the same spin density a coupling goes as 1/S. Against measured couplings, HSE06's median error in size was 7% for nuclei other than transition-metal guests' own, which passed our check, and 39% for those, which missed it: d³ and d⁵ ions were too small, and the d⁷ and d⁸ ions of Co, Ni and Cu too large."], "members": [{"member": "C_O, S = 1/2", "note": "on site 1 of O's 3 kinds (3 Ga at a mean 1.91 Å in the crystal) and site 3 of O's 3 kinds (3 Ga at a mean 1.87 Å in the crystal); never the lowest charge", "HSE06": -39.5, "DD-PBE0": -39.5, "r²SCAN": -43.0, "PBEsol": -42.3}, {"member": "Fe_Ga, S = 2", "note": "on site 1 of O's 3 kinds (3 Ga at a mean 1.91 Å in the crystal) and site 2 of Ga's 2 kinds (6 O at a mean 2.00 Å in the crystal)", "HSE06": -15.1, "DD-PBE0": -15.1, "r²SCAN": -17.0, "PBEsol": -16.8}, {"member": "Li_Ga, S = 1/2", "note": "on site 1 of Ga's 2 kinds (4 O at a mean 1.84 Å in the crystal) and site 1 of O's 3 kinds (3 Ga at a mean 1.91 Å in the crystal)", "HSE06": -314.0, "DD-PBE0": -318.0, "r²SCAN": -336.0, "PBEsol": -210.0}, {"member": "v_Ga, S = 1", "note": "on site 1 of Ga's 2 kinds (4 O at a mean 1.84 Å in the crystal) and site 1 of O's 3 kinds (3 Ga at a mean 1.91 Å in the crystal)", "HSE06": -158.0, "DD-PBE0": -160.0, "r²SCAN": -183.0, "PBEsol": -125.0}], "agreement": {"margin": 1.0, "all methods": {"on_each_member's_sign": {"agree": 4, "disagree": 0}, "on_each_pair's_order": {"agree": 6, "disagree": 0}}, "DD-PBE0 against HSE06": {"on_each_member's_sign": {"agree": 4, "disagree": 0}, "on_each_pair's_order": {"agree": 6, "disagree": 0}, "mean_difference": -1.5, "mean_absolute_difference_as_percent_of_the_mean_size": 1.1, "mean_absolute_difference_in_changes_between_members_as_percent_of_their_mean_size": 1.4}, "r²SCAN against HSE06": {"on_each_member's_sign": {"agree": 4, "disagree": 0}, "on_each_pair's_order": {"agree": 6, "disagree": 0}, "mean_difference": -13.1, "mean_absolute_difference_as_percent_of_the_mean_size": 10.0, "mean_absolute_difference_in_changes_between_members_as_percent_of_their_mean_size": 8.6}, "PBEsol against HSE06": {"on_each_member's_sign": {"agree": 4, "disagree": 0}, "on_each_pair's_order": {"agree": 6, "disagree": 0}, "mean_difference": 33.1, "mean_absolute_difference_as_percent_of_the_mean_size": 26.9, "mean_absolute_difference_in_changes_between_members_as_percent_of_their_mean_size": 35.0}}}]}